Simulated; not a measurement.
{"property": "nucleation of a metal on a surface: a small cluster, flat against heaped", "metal": "W", "atoms": 5, "substrate": "bare ZrN(100)", "series": ["W clusters on bare ZrN(100), by the number of atoms", "Clusters of 5 atoms on bare ZrN(100), by the metal", "Clusters of 5 W atoms, by the substrate"], "slab": "The slab was cut from the bulk crystal, with 4 atomic layers. The lowest 2 are held at the bulk's places. Its cell has 104 atoms. ", "method": "Plane-wave PAW DFT, with a dipole correction, a 3×3 k-mesh and 0.15 eV of Gaussian smearing, from which the energies are extrapolated to none. r²SCAN+rVV10 (cutoff 510 eV) chose the structures. RPBE (510 eV) and PBEsol (510 eV) relaxed those again wherever they give a value, with no wider search. All are on r²SCAN+rVV10's lattice. In the DFT code each final energy had a search for lower electronic states with collinear spins, which doesn't try every magnetic order. There is no spin–orbit, zero-point or thermal term, and no vibrations were calculated. The free atom is in each method's lowest state, which needn't be the real atom's.", "search": "The learned potentials PET-MAD-S v1.6.0 and PET-OMat-S v1.0.0 (with D3) and a third one relaxed 470 random, grown and altered starts, and any that split or came within 4.3 Å of its periodic image was dropped. r²SCAN+rVV10 at 450 eV on a 2×2 k-mesh shifted off Γ began to relax 21 of their low structures, and went on with 4, of which 2 had the full settings. A potential also chose some of the relaxations' steps, but every structure here ends on DFT's own forces (at most 0.06 eV/Å, or 0.08 in the other relaxed methods).", "definitions": "A cluster is heaped if an atom sits on top of others, or stands over 1.2 Å above one and clearly further from the slab, so an upright one counts. Any other is called flat, and can be tilted, puckered or even three-dimensional. Either may be a saddle. One under which a bond of the slab has parted counts apart, as reacted. Reactions, alloying and defects weren't searched for. But for their difference, the energies are of the lower of flat and heaped, and a positive binding is a gain.", "known_errors": "This method missed our own marks against measurements. In r²SCAN+rVV10, dimers' binding on metals had a median error of 47% (0.09 eV; always guessing the measured median gives 34%), too strong in 6 of 14, with the right sign in 10 of 11 changes over 0.1 eV. Lone atoms' binding, nearly all on metals, had a median error of 26% (0.53 eV; always guessing the measured median gives 15%), too strong in 21 of 26, with the right sign in 48 of 62 changes over 0.1 eV. Whether the flat cluster of six is the lower gave the observed wetting in 50 of 59 pairs, and wrongly said 'wets' in 9 and 'does not wet' in 0, while guessing that metals alone are wetted gets 50. No nitride, silica or passivated face was among these. A search of twice the effort from another seed, on 25 random pairs of this sort, ended over 0.1 eV lower for 8 of 129 structures and as much higher for 1 (by at most 1.2 eV, or 11% of that one's binding against free atoms). It found 6 forms that the first hadn't, and missed 3. With a denser mesh (and a metal one layer thicker) or a wider sheet, the binding per atom of 12 clusters of four against free atoms moved by at most 0.09 eV (2%). Heaped less flat moved by at most 0.11 eV (10% of its mean size), but for one case whose new search missed the lowest heap, by 2.0 eV.", "doubts": ["Some of these results are doubtful; see the notes after them."], "energies_eV": {"heaped less flat, for the whole cluster (positive if flat is lower)": {"r²SCAN+rVV10": -1.1, "RPBE": -1.25, "PBEsol": -0.99}, "binding per atom, against lone adatoms": {"r²SCAN+rVV10": 1.96, "RPBE": 1.96, "PBEsol": 2.1}, "binding of the last atom, against a lone adatom": {"r²SCAN+rVV10": 2.47, "RPBE": 2.74, "PBEsol": 2.64}, "energy per atom over the bulk metal": {"r²SCAN+rVV10": 2.31, "RPBE": 2.16, "PBEsol": 2.25}, "binding per atom, against free atoms": {"r²SCAN+rVV10": 6.04, "RPBE": 5.49, "PBEsol": 6.89}, "binding against two clusters, of 3 and 2 atoms": {"r²SCAN+rVV10": 3.97, "RPBE": 3.94, "PBEsol": 3.94}}, "agreement_on_the_sign": {"heaped less flat, for the whole cluster (positive if flat is lower)": "all 3 methods agree", "binding per atom, against lone adatoms": "all 3 methods agree"}, "structures_in_r²SCAN+rVV10": {"surface_cell_ang": [[11.67, 0.0], [0.0, 11.67]], "flat": {"shape": "planar", "raised_atoms": 0, "distances_between_neighbours_ang": [2.45, 2.48, 2.55, 2.57, 2.69, 3.12], "each_atom's_nearest_in_the_slab_ang": ["N 2.03", "N 2.09", "N 2.00", "N 2.10", "N 2.01"], "heights_over_the_clean_slab's_highest_atom_but_H_ang": [1.87, 1.91, 1.76, 1.94, 1.88], "largest_move_of_a_slab_atom_but_H_ang": 0.22, "bader_charge_e": -0.41, "atoms'_Hirshfeld_moments_muB": [0.7, 0.8, 0.3, 0.8, 0.2], "moment_of_the_cell_muB": 3.3, "work_function_eV": 3.86, "binding_within_the_cluster_lifted_off_and_frozen_eV": 13.57, "binding_of_that_frozen_cluster_to_the_slab_eV": 15.52, "distance_to_its_periodic_image_ang": 5.5, "atoms_from_its_middle_ang": ["W 2.78 0.14 0.00", "W 0.60 1.33 0.04", "W -1.17 -0.49 -0.11", "W 1.21 -1.73 0.06", "W -3.42 0.75 0.01"], "nearest_slab_atoms_ang": ["N -1.29 -0.69 -2.10", "N -3.94 1.08 -1.90", "N 3.21 0.21 -1.98", "N 0.53 2.03 -1.93", "N 1.38 -2.47 -1.90", "Zr 0.93 -0.24 -2.11", "Zr -3.58 -1.22 -1.87", "Zr -1.74 1.69 -1.91", "Zr 2.80 2.53 -1.90", "Zr 3.70 -2.10 -1.89", "Zr -0.89 -3.02 -1.91", "Zr 5.47 0.65 -1.84"]}, "heaped": {"shape": "three-dimensional", "raised_atoms": 1, "distances_between_neighbours_ang": [2.54, 2.54, 2.54, 2.54, 2.6, 2.6, 2.6, 2.6], "each_atom's_nearest_in_the_slab_ang": ["N 2.04", "N 2.04", "N 2.04", "Zr 3.84", "N 2.04"], "heights_over_the_clean_slab's_highest_atom_but_H_ang": [1.89, 1.89, 1.89, 3.64, 1.89], "largest_move_of_a_slab_atom_but_H_ang": 0.16, "bader_charge_e": -0.24, "atoms'_Hirshfeld_moments_muB": [0.6, 0.6, 0.6, 0.1, 0.6], "moment_of_the_cell_muB": 3.3, "work_function_eV": 3.76, "binding_within_the_cluster_lifted_off_and_frozen_eV": 17.17, "binding_of_that_frozen_cluster_to_the_slab_eV": 13.02, "distance_to_its_periodic_image_ang": 8.1, "atoms_from_its_middle_ang": ["W -1.80 -0.36 -0.35", "W -0.36 1.80 -0.35", "W 0.36 -1.80 -0.35", "W 0.00 0.00 1.40", "W 1.80 0.36 -0.35"], "nearest_slab_atoms_ang": ["N -0.45 2.26 -2.34", "N -2.26 -0.45 -2.34", "N 2.26 0.45 -2.34", "N 0.45 -2.26 -2.34", "Zr 0.00 0.00 -2.44", "Zr 2.79 -1.85 -2.28", "Zr -2.79 1.86 -2.28", "Zr -1.85 -2.79 -2.28", "Zr 1.86 2.79 -2.28", "Zr -4.51 -0.91 -2.28", "Zr 0.91 -4.51 -2.28", "Zr 4.51 0.91 -2.29", "Zr -0.91 4.51 -2.29"]}}, "lone_adatom": {"binding_against_the_free_atom_eV": {"r²SCAN+rVV10": 4.08, "RPBE": 3.53, "PBEsol": 4.79}, "in_r²SCAN+rVV10": {"each_atom's_nearest_in_the_slab_ang": ["N 1.94"], "heights_over_the_clean_slab's_highest_atom_but_H_ang": [1.72], "largest_move_of_a_slab_atom_but_H_ang": 0.22, "bader_charge_e": -0.58, "atoms'_Hirshfeld_moments_muB": [0.0], "moment_of_the_cell_muB": 0.0, "work_function_eV": 2.49}}, "free_atom's_unpaired_electrons": {"r²SCAN+rVV10": 6.0, "RPBE": 6.0, "PBEsol": 6.0}, "bulk_metal_cohesive_energy_eV": {"r²SCAN+rVV10": 8.35, "RPBE": 7.66, "PBEsol": 9.14}, "clean_slab_in_r²SCAN+rVV10": {"work_function_eV": 2.29}, "other_runs": "Those of the lone adatom, the clean slab and the other references are in this pair's record of two atoms, and each smaller cluster's in its own.", "notes_on_the_results": {"doubts": ["The program questioned the state or energy of the heaped cluster of 4 in RPBE (density_in_vacuum), the heaped cluster in r²SCAN+rVV10 (density_in_vacuum) and the heaped cluster in RPBE (density_in_vacuum)."]}, "run_times": ["relaxations with a learned potential, and not DFT, 5 runs (109 atoms): 1 to 24 s each on one shared H100.", "search for a cluster's structures on the learned potential PET-MAD-S v1.6.0 (109 atoms): 520 s on 8 vCPUs (AMD EPYC).", "search for a cluster's structures on the learned potential PET-OMat-S v1.0.0 (109 atoms): 454 s on 8 vCPUs (AMD EPYC).", "r²SCAN+rVV10 points of a first look at a cluster, in the DFT code, 8 runs (109 atoms): 137 to 599 s each on 16 vCPUs (AMD EPYC, Intel Xeon).", "r²SCAN+rVV10 points of a first look at a cluster (first steps chosen on PET-MAD-S v1.6.0, corrected to them), in the DFT code, 6 runs (109 atoms): 197 to 803 s each on 16 vCPUs (AMD EPYC, Intel Xeon).", "r²SCAN+rVV10 points of a first look at a cluster (first steps chosen on PET-OMat-S v1.0.0, corrected to them), in the DFT code, 7 runs (109 atoms): 204 to 582 s each on 16 vCPUs (AMD EPYC, Intel Xeon, Intel Xeon 6975P-C).", "r²SCAN+rVV10 points that relax a cluster (first steps chosen on PET-MAD-S v1.6.0, corrected to them), in the DFT code, 3 runs (109 atoms): 206 to 611 s each on 16 vCPUs (AMD EPYC 9755, Intel Xeon).", "r²SCAN+rVV10 points that relax a cluster (first steps chosen on PET-OMat-S v1.0.0, corrected to them), in the DFT code (109 atoms): 1,073 s on 16 vCPUs (Intel Xeon 6975P-C).", "r²SCAN+rVV10 points that relax a cluster, with the search for lower states (first steps chosen on PET-MAD-S v1.6.0, corrected to them), in the DFT code, 2 runs (109 atoms): 1,281 to 2,192 s each on 32 vCPUs (AMD EPYC, AMD EPYC 9755).", "RPBE points that relax a cluster, with the search for lower states (first steps chosen on PET-MAD-S v1.6.0, corrected to them), in the DFT code, 2 runs (109 atoms): 1,214 to 1,624 s each on 32 vCPUs (AMD EPYC 9755, Intel Xeon).", "PBEsol points that relax a cluster, with the search for lower states (first steps chosen on PET-MAD-S v1.6.0, corrected to them), in the DFT code, 2 runs (109 atoms): 1,451 to 1,530 s each on 32 vCPUs (AMD EPYC 9755, Intel Xeon).", "r²SCAN+rVV10 single points of a cluster lifted off its slab, with the search for lower states, in the DFT code, 2 runs (5 atoms): 311 to 620 s each on 8 vCPUs (AMD EPYC 9755)."]}